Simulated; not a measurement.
{"formula": "CmNbO4", "space_group": "P2/c", "property": "effective masses", "method": {"name": "r²SCAN without spin–orbit coupling or phonons, as the bare bands' conductivity masses, averaged over each edge's carriers at 300 K", "program": "The DFT code and BoltzTraP2 26.3.1"}, "notes": ["A carrier's mass is the harmonic mean over directions.", "The distance to the next band is the least at one k-point, among the states within 0.1 eV of the edge.", "The moments are held in their order, which a real crystal may have lost at 300 K. Another order, even of nearly the same energy, can halve or double a heavy mass.", "In reality an actinide's 5f bands are much changed by spin–orbit coupling and by correlation, which are left out, so the figures for any edge that is made of them are only a rough guide.", "The remaining notes are on the crystal's structure and ground state.", "Nearly all the compounds of Cm from which the hull is built are copies of like elements' compounds, so a missing competing phase is likelier than usual.", "In a wide-gap oxide of Ti, V, Nb, Ta, Mo or W, the gap in r²SCAN is typically 0 to 15% below the measured edge of absorption, by our tests.", "With spin–orbit coupling a gap in r²SCAN is usually too narrow, so it needn't be nearer the real one than the gap without.", "r²SCAN can choose the wrong magnetic order, or give one to a crystal that really has none."], "caution": "Some of these results are doubtful; see the notes after them.", "structure": {"cell": {"a": 5.211, "b": 5.574, "c": 5.419, "beta": 95.84}, "sites": [["Cm", "2e", 0, 0.2398, 0.25], ["Nb", "2f", 0.5, 0.6963, 0.25], ["O", "4g", 0.258, 0.0886, 0.6045], ["O", "4g", 0.2701, 0.4391, 0.9819]], "relaxed_in": "r²SCAN", "starting_structure": "a guess, made by putting other elements into another crystal's structure, with its cell estimated from like compounds, by learned potentials and a fit to DFT's volumes"}, "values": {"electron_mass_mₑ": 2.5, "electron_masses_by_direction_mₑ": {"at 2° from [10−1]": 1.8, "along [101]": 3.0, "along b": 3.3}, "electron_density_of_states_mass_mₑ": 3.7, "effective_density_of_conduction_states_at_300_K_per_cm3": 1.8e+20, "distance_to_the_next_conduction_band_of_its_spin_eV": 0.07, "hole_mass_mₑ": 8.4, "hole_masses_by_direction_mₑ": {"at 11° from the normal to the ab plane": 6.0, "at 11° from a": 9.7, "along b": 11}, "hole_density_of_states_mass_mₑ": 9.1, "effective_density_of_valence_states_at_300_K_per_cm3": 6.9e+20, "distance_to_the_next_valence_band_of_its_spin_eV": 0.0}, "ground_state": {"method": "r²SCAN", "program": "dft", "energy_above_hull_meV_per_atom": 0, "magnetic_order": "antiferromagnetic"}, "notes_on_the_results": {"notes": ["The magnetic cell is twice as large as the crystal's primitive cell. That folds the bands, so the next band can be the same one, brought from another wavevector."], "on_the_method": {"known_error": "We have no test on magnets or on bands as narrow as its holes', whose masses depend strongly on the functional, and whose real carriers often hop as small polarons."}}, "run_times": {"this_property": ["r²SCAN single point with band energies, 7 runs (24 atoms, 128 k-points, spin-polarised): from 22 s (bands at 2 k-points) to 2.8 min (bands at 291 k-points) on 16 vCPUs (Intel Xeon), summing to 12 min.", "BoltzTraP2, band interpolation and Boltzmann transport (24 atoms, 28 bands, 617 irreducible k-points): 48 s on 4 vCPUs (AMD EPYC).", "Together these used 3.2 vCPU-hours."]}}